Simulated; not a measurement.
{"formula": "Cs2KAsO4", "space_group": "P2_1/m", "property": "band gap", "method": {"name": "HSE06, without phonons or spin–orbit coupling, but for the values that name the coupling", "program": "dft", "known_error": "In our tests on crystals other than halides to which it gave 4 to 6 eV, HSE06 missed 14 measured band gaps by 0.4 eV on average, nearly always too narrow, and 28 edges of absorption by as much, either way."}, "notes": ["HSE06's band edges were sought on its k-mesh, at points where the ground state's bands lie at or near their edges, and where its own levels pointed to a narrower gap. So a place that symmetry doesn't fix is usually taken from those bands, and is only rough.", "Coordinates of k are in the reciprocal axes of the conventional cell."], "values": {"band_gap_eV": 5.43, "gap_type": "indirect", "valence_top_at": "near k = (0, 0.33, 0)", "conduction_bottom_at": "Γ", "least_direct_gap_eV": 5.47, "least_direct_gap_at": "Γ", "band_gap_with_spin_orbit_eV": 5.43}, "structure": {"cell": {"a": 6.567, "b": 6.413, "c": 8.231, "beta": 91.57}, "sites": [["Cs", "2e", 0.1079, 0.25, 0.1794], ["Cs", "2e", 0.6857, 0.25, 0.494], ["K", "2e", 0.6212, 0.25, 0.9673], ["As", "2e", 0.1909, 0.25, 0.737], ["O", "2e", 0.1971, 0.25, 0.5315], ["O", "2e", 0.9474, 0.25, 0.802], ["O", "4f", 0.3127, 0.0351, 0.8137]], "relaxed_in": "r²SCAN", "starting_structure": "a guess, made by putting other elements into another crystal's structure, and relaxing or resizing it with learned potentials"}, "ground_state": {"method": "r²SCAN", "program": "dft", "energy_above_hull_meV_per_atom": 0, "band_gap_eV": 4.44, "magnetic_order": "none"}, "notes_on_the_results": {"notes": ["Spin–orbit coupling doesn't change the gap in r²SCAN on this structure, and so is taken not to change HSE06's."]}, "run_times": {"this_property": ["HSE06 single point with band energies (16 atoms, 3×3×3 k-mesh, bands at 8 k-points): 19 s on 16 vCPUs (AMD EPYC).", "r²SCAN+SOC single point with band energies (16 atoms, 36 k-points, with a search for the band edges over many further k-points): 16 s on 16 vCPUs (AMD EPYC).", "Together these used 9.3 vCPU-minutes.", "Of these, the runs added for a study of the band edges with spin–orbit coupling (methods run: r²SCAN+SOC) used 4.3 vCPU-minutes.", "A calculation may also rest on runs that weren't added for it."]}}